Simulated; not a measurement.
{"series": "The cleavage of fcc Au on (1 1 1), with guests on Au sites, 1 in 4 cells", "what_changes": "the guest", "about": "These values are gathered from the members' own records, and the series may have further members that aren't given here. A pair of members is compared in the methods that have both. The methods disagree on it if two put it in opposite orders, each by more than any stated margin, and it's otherwise too close to tell if one is within that margin. Signs are counted likewise. A percentage is null where the mean size is within the margin. Agreement between methods doesn't show that they're right.", "quantities": [{"quantity": "the change in the relaxed work of separation, in eV for each guest", "methods_and_checks": ["The work of separation is the energy to part the crystal at a cut, per unit area, and so is the sum of the two new faces' energies. The rigid one moves the two sides apart with no atom relaxed, and the traction is its slope with the opening. The relaxed work's change for each guest is the guest's energy on the new face less that in the crystal, which is the segregation energy in Rice and Wang's theory of embrittlement. A negative one weakens the crystal. The number of guests is fixed, as in a fast fracture, and every cell is neutral. r²SCAN relaxed a member in VASP 6.6.1 (a patched build), and any other functional is a single point on its structures, strained to its own lattice but for HSE06 and r²SCAN+rVV10. On the cases calculated so far, the main method missed its check against published measurements, most of them taken from abstracts or at second hand: against solutes' measured enthalpies of segregation to elements' surfaces, the sign was right in 63 of 69. The size was off by 85% (0.33 eV) at the median of 30, and typically 1.7 times the measured one, and the order was right in 87% of the pairs whose measurements differ by over 30%."], "members": [{"member": "Ni", "note": "From either of two starts, a single point for PBEsol's value kept under half the moments of the state that it repeats, so it may be another magnetic state's. From either of two starts, a single point for RPBE's value kept under half the moments of the state that it repeats, so it may be another magnetic state's. ", "r2SCAN": 0.41, "PBEsol": 0.49, "RPBE": 0.46, "r2SCAN+rVV10": 0.41}, {"member": "In", "r2SCAN": -0.59, "PBEsol": -0.57, "RPBE": -0.47, "r2SCAN+rVV10": -0.6}, {"member": "Sn", "r2SCAN": -0.76, "PBEsol": -0.75, "RPBE": -0.55, "r2SCAN+rVV10": -0.8}], "agreement": {"margin": 0.03, "all methods": {"on_each_member's_sign": {"agree": 3, "disagree": 0}, "on_each_pair's_order": {"agree": 3, "disagree": 0}}, "PBEsol against r2SCAN": {"on_each_member's_sign": {"agree": 3, "disagree": 0}, "on_each_pair's_order": {"agree": 3, "disagree": 0}, "mean_difference": 0.0367, "mean_absolute_difference_as_percent_of_the_mean_size": 6.3, "mean_absolute_difference_in_changes_between_members_as_percent_of_their_mean_size": 6.0}, "RPBE against r2SCAN": {"on_each_member's_sign": {"agree": 3, "disagree": 0}, "on_each_pair's_order": {"agree": 3, "disagree": 0}, "mean_difference": 0.127, "mean_absolute_difference_as_percent_of_the_mean_size": 21.6, "mean_absolute_difference_in_changes_between_members_as_percent_of_their_mean_size": 13.7}, "r2SCAN+rVV10 against r2SCAN": {"on_each_member's_sign": {"agree": 3, "disagree": 0}, "on_each_pair's_order": {"agree": 3, "disagree": 0}, "mean_difference": -0.0167, "mean_absolute_difference_as_percent_of_the_mean_size": 2.8, "mean_absolute_difference_in_changes_between_members_as_percent_of_their_mean_size": 3.4}}}, {"quantity": "the change in the peak of the rigid traction, in per cent", "methods_and_checks": ["The work of separation is the energy to part the crystal at a cut, per unit area, and so is the sum of the two new faces' energies. The rigid one moves the two sides apart with no atom relaxed, and the traction is its slope with the opening. The relaxed work's change for each guest is the guest's energy on the new face less that in the crystal, which is the segregation energy in Rice and Wang's theory of embrittlement. A negative one weakens the crystal. The number of guests is fixed, as in a fast fracture, and every cell is neutral. r²SCAN relaxed a member in VASP 6.6.1 (a patched build), and any other functional is a single point on its structures, strained to its own lattice but for HSE06 and r²SCAN+rVV10. On the cases calculated so far, the main method missed its check against published measurements, most of them taken from abstracts or at second hand: against solutes' measured enthalpies of segregation to elements' surfaces, the sign was right in 63 of 69. The size was off by 85% (0.33 eV) at the median of 30, and typically 1.7 times the measured one, and the order was right in 87% of the pairs whose measurements differ by over 30%."], "members": [{"member": "Ni", "note": "From either of two starts, a single point for PBEsol's value kept under half the moments of the state that it repeats, so it may be another magnetic state's. From either of two starts, a single point for RPBE's value kept under half the moments of the state that it repeats, so it may be another magnetic state's. ", "r2SCAN": 22.8, "PBEsol": 21.3, "RPBE": 27.3, "r2SCAN+rVV10": 18.4}, {"member": "In", "r2SCAN": -19.0, "PBEsol": -16.2, "RPBE": -20.1, "r2SCAN+rVV10": -16.9}, {"member": "Sn", "r2SCAN": -24.9, "PBEsol": -21.7, "RPBE": -25.4, "r2SCAN+rVV10": -22.2}], "agreement": {"margin": 1.0, "all methods": {"on_each_member's_sign": {"agree": 3, "disagree": 0}, "on_each_pair's_order": {"agree": 3, "disagree": 0}}, "PBEsol against r2SCAN": {"on_each_member's_sign": {"agree": 3, "disagree": 0}, "on_each_pair's_order": {"agree": 3, "disagree": 0}, "mean_difference": 1.5, "mean_absolute_difference_as_percent_of_the_mean_size": 11.2, "mean_absolute_difference_in_changes_between_members_as_percent_of_their_mean_size": 9.9}, "RPBE against r2SCAN": {"on_each_member's_sign": {"agree": 3, "disagree": 0}, "on_each_pair's_order": {"agree": 3, "disagree": 0}, "mean_difference": 0.967, "mean_absolute_difference_as_percent_of_the_mean_size": 9.1, "mean_absolute_difference_in_changes_between_members_as_percent_of_their_mean_size": 11.7}, "r2SCAN+rVV10 against r2SCAN": {"on_each_member's_sign": {"agree": 3, "disagree": 0}, "on_each_pair's_order": {"agree": 3, "disagree": 0}, "mean_difference": 0.133, "mean_absolute_difference_as_percent_of_the_mean_size": 13.8, "mean_absolute_difference_in_changes_between_members_as_percent_of_their_mean_size": 14.9}}}]}